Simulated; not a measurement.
{"formula": "Sr3Lu4O9", "space_group": "R3", "property": "surface energy and band edges", "of": {"face": "(0 2 -2 7)", "terminations": ["LuO2 (out of Sr2Lu3O3), with SrLu (out of SrLuO2) at 0.25 Å and O at 0.37 Å beneath it as cut", "2 O (out of SrLuO2), with Sr2Lu2O (out of Sr2Lu3O3) at 0.32 Å and O at 0.54 Å beneath it as cut"]}, "method": {"name": "r²SCAN on a slab", "program": "dft"}, "notes": ["The cut isn't flat, but goes round some atoms.", "The cut breaks 9.2 Sr–O (2.49 to 2.89 Å) and 7.6 Lu–O (2.16 to 2.18 Å) bonds per nm², for the two new faces together.", "The slab's two sides differ, so its energy and stress are their means, and any pair of numbers is in the order of the terminations.", "The slab is bare and stoichiometric. A learned potential (PET-OMat) chose its cut.", "The remaining notes are on the crystal's structure and ground state.", "The gap in r²SCAN is typically 20 to 30% too narrow, by our tests."], "caution": "Some of these results are doubtful; see the notes after them.", "structure": {"cell": {"a": 5.862, "c": 24.71}, "sites": [["Sr", "3a", 0, 0, 0], ["Sr", "3a", 0, 0, 0.1704], ["Sr", "3a", 0, 0, 0.568], ["Lu", "3a", 0, 0, 0.3047], ["Lu", "3a", 0, 0, 0.4296], ["Lu", "3a", 0, 0, 0.743], ["Lu", "3a", 0, 0, 0.8685], ["O", "9b", 0.0218, 0.6133, 0.0351], ["O", "9b", 0.0821, 0.3449, 0.4775], ["O", "9b", 0.0875, 0.7491, 0.9188]], "relaxed_in": "r²SCAN", "starting_structure": "a guess, made by putting other elements into another crystal's structure, and relaxing or resizing it with learned potentials", "slab": {"atoms": 128, "thickness_A": 16.5, "surface_cell": {"a": 5.86, "b": 20.5, "gamma": 81.8}}}, "values": {"mean_surface_energy_J_per_m2": null, "ionisation_energy_eV": null, "electron_affinity_eV": null}, "ground_state": {"method": "r²SCAN", "program": "dft", "energy_above_hull_meV_per_atom": 53, "magnetic_order": "none"}, "notes_on_the_results": {"notes": ["As cut, the slab has an electric field inside, from a polar cut or from charge that passes between its sides, and it wasn't relaxed. Another termination of this face needn't have one. Such a field tilts a slab's levels, and makes its energy depend on its thickness. So its figures are unreliable, and none is given as a value."], "on_the_method": {"known_error": "None applies, since it gives no value."}}, "run_times": {"this_property": ["The learned potential PET-OMat, first guess at the structure, which DFT may not use (16 atoms): 7 s on 4 vCPUs (AMD EPYC).", "The learned potential PET-OMat, screening and relaxations of candidate slabs, 6 runs (at most 128 atoms): from 1.8 min (1 face) to 12 min (15 faces) on 16 vCPUs (AMD EPYC), summing to 28 min.", "r²SCAN single point, 26 runs: from 22 s (48 atoms, 16 k-points, cell with vacuum) to 15 min (128 atoms, 30 k-points, cell with vacuum) on 16 vCPUs, summing to 1.7 h.", "r²SCAN single point, 7 runs (16 atoms): from 25 s (48 k-points) to 68 s (135 k-points) on 4 vCPUs (AMD EPYC), summing to 4.2 min.", "r²SCAN relaxation in a fixed cell, 3 runs (cell with vacuum): from 41 s (48 atoms, 6 k-points, 7 steps) to 4.9 min (80 atoms, 28 k-points, 4 steps) on 16 vCPUs (AMD EPYC), summing to 10 min.", "r²SCAN single point with band energies (80 atoms, 60 k-points, bands at 22 k-points, cell with vacuum): 9.8 min on 16 vCPUs (AMD EPYC).", "r²SCAN single point with band energies, 2 runs (16 atoms, bands at 1 k-point): 10 s (25 k-points) and 11 s (32 k-points) on 4 vCPUs (AMD EPYC).", "HSE06 single point, 2 runs: 17 s (16 atoms, 25 k-points) and 3.2 min (48 atoms, 8 k-points, cell with vacuum) on 16 vCPUs (AMD EPYC).", "Together these used 41 vCPU-hours.", "These runs were for 10 cuts of its faces together."]}}